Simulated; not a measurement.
{"reaction": "TiBr4 + H → TiBr3 + HBr", "what": "Abstraction in the gas: H takes Br from Ti.", "about": "One reaction of two uncharged molecules in the gas. The first is a precursor for atomic layer or chemical vapour deposition, a fragment of one or the product of its earlier exchanges, and the other a co-reactant, etchant, by-product or radical that it may meet. Such reactions run where doses overlap, and are only analogues of those on a surface. The reaction was listed by rule, so the same pair may react faster in another way, and its molecules may never have been made. Each is taken as a monomer, though some, such as BH3 and many of Al's, dimerise. Formulas show which atoms are joined, and no multiple bonds.", "method": {"program": "PySCF 2.15.1, in Gaussian basis sets with density fitting. Elements beyond Kr have scalar-relativistic core potentials, and lighter ones no relativity.", "search": "The learned potential OrbMol-v2 searched each molecule's shapes, conformers and spins. It sought the path from random guesses with the bonds half made, and by drawing the free molecules together, and followed each saddle down on both sides. Isomers of one complex are taken to interconvert freely.", "structures": "The lowest few forms of each molecule and the lowest path's saddles were relaxed in ωB97X-D3(BJ), in def2-TZVP with def2-SVP on C and H. So were that path's intermediates, and the reactants' complex and the deepest one where the potential binds them by over 34 kJ/mol, in one whole spin. That functional also gave the harmonic vibrations (by finite differences), the dipoles, the Mayer bond orders and the Hirshfeld charges, whose free atoms are spherical, spin-restricted Hartree–Fock ones.", "energies": "Single points on those structures in def2-TZVPD, with no counterpoise correction. ωB97M-V is the main method, and each molecule has the spin that is lowest in it. Open shells are unrestricted, and so is a singlet saddle, pair's complex or molecule with a partly filled d shell, where ωB97X-D3(BJ) finds that lower. Those states were tested for stability only in that functional, from which the others start. The d⁰ molecules of Cr, Ru and Os were tested too, unless a doubt says otherwise, but are taken as open shells only where all four functionals prefer that by 8 kJ/mol or more, since exact exchange favours it. Other singlet molecules are restricted and untested. r²SCAN has no exact exchange, and usually puts barriers too low. Spin–orbit coupling is left out, but for the levels of free O, OH and halogen atoms, which are from separate first-order PBE0 runs in our DFT code.", "CCSD(T)": "On restricted Hartree–Fock orbitals with a frozen core, in def2-TZVPP, plus MP2's change on going to def2-QZVPP. It isn't extrapolated to a complete basis. Transition metals' outer s and p shells, and the d shells of Ga to Br and In to I, are correlated in these valence bases with no counterpoise correction, which overbinds their saddles and complexes (by up to 26 kJ/mol, or 39%, in a few tests in MP2).", "thermal_terms": "Ideal gases at 1 bar, of rigid rotors with unscaled harmonic vibrations, each in one conformer. The entropy of modes under about 100 cm⁻¹ is damped by Grimme's formula. All the methods share these terms.", "rates": "Transition-state theory from the free reactants over each saddle, with Eckart's tunnelling. That is in series with their meeting, as hard spheres 5 Å across, and with the products' parting, by detailed balance with such a meeting (or for a single product, with its falling apart at kT/h). They're forward rates, in the limit of high pressure, with any complex in a steady state. An error of 10 kJ/mol changes one eightfold at 300 °C. The shared entropies' error can be tenfold too, and isn't in the spread."}, "known_errors": ["Against measurements on small molecules, ωB97M-V missed three of our five marks. Its reaction enthalpies are off by 7 kJ/mol on average (8%) in 27 cases with no transition metal, which passed, and by 20 (24%) in 14 with one, which missed. Its 16 rates of abstraction are off threefold on average, which passed. Its 12 other rates are off twentyfold, and their changes between like cases by 106%, which missed. The worst are its only two of transition metals: Ti(NMe2)4 with NH3 is ten million times too slow, for no known reason, and Fe(CO)4 with H2, which changes spin, 20,000 times too fast. Its 20 activation energies are off by 7 kJ/mol (42%), which missed. In that order CCSD(T), which lacks that Ti case, is off by 6%, 16%, elevenfold, eightfold and 21%. Four more cases have no calculated rate. Nearly all the rates are of silanes and germanes, and none is of Mo, W, Ru, Rh or Ir, nor of an exchange between centres, a silylation, an addition to an oxo or a transfer of O.", "In 47 random cases with a rate, most of them small, a separate search from other random starts gave one over ten times higher in 1 (2%), by 300,000 times, and over ten times lower in 2.", "DFT refines only the potential's lowest saddle for a stage, unless that fails. "], "molecules": {"TiBr4": {"spin": "singlet", "reacting_bonds": ["Ti–Br 2.30 Å, order 1.24"], "dipole_D": 0.0, "symmetry_number": 12}, "H": {"spin": "doublet", "dipole_D": 0.0, "symmetry_number": 1}, "TiBr3": {"spin": "doublet", "dipole_D": 0.01, "symmetry_number": 6}, "HBr": {"spin": "singlet", "reacting_bonds": ["H–Br 1.42 Å, order 0.99"], "dipole_D": 0.95, "symmetry_number": 1}}, "reaction_enthalpy_at_298_K_kJ_mol": {"ωB97M-V": -89.2, "PW6B95-D3(BJ)": -65.6, "PBE0-D3(BJ)": -57.5, "r²SCAN-D4": -27.7, "CCSD(T)": -52.5, "range": "61.5 kJ/mol, 105% of their mean size", "signs": "agree"}, "of_which_zero_point_kJ_mol": 12.2, "reaction_entropy_at_298_K_J_mol_K": 59.3, "ωB97M-V_reaction_free_energy_at_1_bar_kJ_mol": {"100 °C": -111.5, "200 °C": -117.5, "300 °C": -123.1, "400 °C": -128.6}, "paths": [{"whole_spin": "doublet", "tries": 264, "path": "The lowest found. A lower one may exist.", "stages": [{"saddle_between": "the reactants' complex and the products' complex, by descents in DFT", "imaginary_mode_cm-1": "1272i", "enthalpy_over_the_free_reactants_at_298_K_kJ_mol": {"ωB97M-V": 23.1, "PW6B95-D3(BJ)": 12.3, "PBE0-D3(BJ)": 9.1, "r²SCAN-D4": -3.4, "CCSD(T)": 20.8, "range": "26.5 kJ/mol, 193% of their mean size", "signs": "differ"}, "of_which_zero_point_kJ_mol": 2.1, "entropy_at_298_K_J_mol_K": -68.2, "parting": ["Ti–Br 2.32 Å, order 1.13"], "forming": ["H–Br 2.01 Å, order 0.23"], "charge_on_the_first_reactants_atoms_e": -0.01, "spin_on_them": 0.37, "structure_Å": "Ti 0.00 0.00 0.00; Br 0.41 1.09 1.99; Br -0.71 1.51 -1.60; Br -1.56 -1.68 0.26; Br 1.95 -0.81 -0.93; H 0.66 1.46 -3.07"}], "lowest_complexes_found": [{"what": "the products' complex", "enthalpy_over_the_free_reactants_at_298_K_kJ_mol": {"ωB97M-V": -124.3, "PW6B95-D3(BJ)": -99.8, "PBE0-D3(BJ)": -93.7, "r²SCAN-D4": -57.2, "range": "67.1 kJ/mol, 72% of their mean size", "signs": "agree"}, "entropy_at_298_K_J_mol_K": -63.2, "parting": ["Ti–Br 2.63 Å, order 0.46"], "forming": ["H–Br 1.43 Å, order 0.92"], "charge_on_the_first_reactants_atoms_e": -0.14, "spin_on_them": 0.99}, {"what": "the reactants' complex", "enthalpy_over_the_free_reactants_at_298_K_kJ_mol": {"ωB97M-V": 1.6, "PW6B95-D3(BJ)": -1.4, "PBE0-D3(BJ)": -1.7, "r²SCAN-D4": -2.3, "range": "3.9 kJ/mol, of values near zero", "signs": "too near zero to tell"}, "entropy_at_298_K_J_mol_K": -55.6, "parting": ["Ti–Br 2.30 Å, order 1.24"], "forming": ["H–Br 3.78 Å, order 0.00"], "charge_on_the_first_reactants_atoms_e": -0.02, "spin_on_them": 0.04}]}], "rates": {"°C": [100, 200, 300, 400], "log10_rate_constant_cm3_per_molecule_and_s": {"ωB97M-V": [-12.8, -12.1, -11.6, -11.3], "PW6B95-D3(BJ)": [-11.3, -10.9, -10.7, -10.4], "PBE0-D3(BJ)": [-10.9, -10.6, -10.4, -10.2], "r²SCAN-D4": [-9.6, -9.5, -9.5, -9.4], "CCSD(T)": [-12.4, -11.8, -11.4, -11.1], "range": [3.2, 2.6, 2.1, 1.9]}, "ωB97M-V_log10_chance_per_collision": [-4.1, -3.5, -3.1, -2.7], "ωB97M-V_limited_at_300_°C_by": "a saddle", "ωB97M-V_tunnelling_factor_at_the_highest_saddle": [2.9, 1.9, 1.6, 1.4]}, "run_times": ["search over shapes, conformers and spins, with the learned potential OrbMol-v2, 3 runs (2 to 5 atoms): 14 to 21 s each on 4 vCPUs (AMD EPYC, Intel Xeon).", "ωB97X-D3(BJ) relaxations and vibrations, and single points in four functionals, in PySCF (5 atoms): 581 s on 8 vCPUs (AMD EPYC).", "ωB97X-D3(BJ) relaxations and vibrations, and single points in four functionals, in PySCF, 2 runs (1 to 2 atoms): 3 to 10 s each on 4 vCPUs (AMD EPYC).", "ωB97X-D3(BJ) relaxations and vibrations, and single points in four functionals, in PySCF (4 atoms): 780 s on 16 vCPUs (AMD EPYC).", "search for a reaction's path, with the learned potential OrbMol-v2, 2 runs (6 atoms): 106 to 174 s each on 16 vCPUs (AMD EPYC).", "ωB97X-D3(BJ) saddle search and vibrations, and single points in four functionals, in PySCF (6 atoms): 1,941 s on 8 vCPUs (AMD EPYC).", "ωB97X-D3(BJ) relaxation of a complex, its vibrations, and single points in four functionals, in PySCF, 2 runs (6 atoms): 871 to 1,135 s each on 8 vCPUs (AMD EPYC, Intel Xeon).", "CCSD(T) in a triple-zeta basis, and MP2 in that and a quadruple-zeta one, in PySCF (6 atoms): 5,401 s on 32 vCPUs (AMD EPYC).", "CCSD(T) in a triple-zeta basis, and MP2 in that and a quadruple-zeta one, in PySCF, 2 runs (4 to 5 atoms): 996 to 1,640 s each on 16 vCPUs (AMD EPYC).", "CCSD(T) in a triple-zeta basis, and MP2 in that and a quadruple-zeta one, in PySCF, 2 runs (1 to 2 atoms): 2 to 6 s each on 4 vCPUs (AMD EPYC)."]}